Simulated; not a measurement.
{"film": "amorphous In–Ga–Zn oxide (In:Ga:Zn = 2:3:1)", "defect": "two H in an oxygen vacancy", "series": "Pairs of H in oxygen vacancies in amorphous In–Ga–Zn oxide (In:Ga:Zn = 2:3:1), from site to site", "method": "Plane-wave PAW DFT in our DFT code, at the one k-point (¼, ¼, ¼) and at the film's own fixed lattice. r²SCAN found the structures, with the middle of a smooth cutoff at 330 eV in the searches and then at 540 eV. HSE06, DD-PBE0 and HISS are single points at those structures, at 510 eV. DD-PBE0 has 1/ε∞ = 0.282 of exact exchange, by the film's calculated ε∞, and HISS is a double range-separated hybrid. An even number of electrons was relaxed without spin, and then tested for a lower magnetic state in r²SCAN, but in the hybrids only at saddles with a narrow gap. \"HSE06, relaxed\" is no single point, but has each structure converged again in HSE06. At each charge DFT relaxed starting structures about the site, and for a full shell that stayed there a learned potential proposed more. The lowest form at the site was taken, which needn't be the lowest in the cell. Where hops were searched, it then settled, step by step, into any lower minimum that it reaches with its electrons kept, either over less than 0.2 eV or, if that minimum is no hop away, by a way no higher than its lowest hop. Values are for the settled form unless they say otherwise. At charge 0 only forms with both H on metals were searched, and others may lie lower. At +2, which was searched less widely, the pair is H₂, or one H on metal with a hydroxyl near it. A hop moves an O or H by over 1.5 Å to another site, or changes what an H is bonded to. It keeps any trapped electrons at every minimum and saddle on its way, and in r²SCAN has a barrier back of at least 0.15 eV. Its barrier is r²SCAN's highest saddle over the start, with no zero-point energy or correction for images. Where it has several, those within 0.1 eV of that one were tested too, and some lower ones, as where its prefactor is large. Its rate adds the waiting time over any of them that lengthens the wait by a quarter or more in some method. An untested one may still be the slowest. A rate is along that one way, and counts no time in any minimum but the start. A hop's end may fall further. A single hop may be undone, so these aren't the activation energies of diffusion. Climbing-image nudged elastic bands (NEBs) ran towards the likeliest neighbouring minima. A saddle was sought at each hump, and any that converged was relaxed down both sides, until saddles, or NEBs with no hump, joined the two ends, or a few rounds had run. The lowest hops found are given, with each sort of end in turn. Rates are from harmonic transition-state theory with quantum modes and no thermal expansion, times Skodje and Truhlar's tunnelling factor for a parabolic barrier. A prefactor is one saddle's rate divided by exp(−barrier/kT), so it includes the zero-point energy, which the barrier leaves out. Every method's rate has r²SCAN's prefactor, in which any other mode within 15 cm⁻¹ of zero counts as 15. The modes are the whole cell's, at the lower cutoff. Structures and charges are r²SCAN's. In, Ga and Zn count as bonded to O within 2.65, 2.35 and 2.5 Å, and to H within 2.45, 2.2 and 2.25. A bond to O is broken or made if it passes that by 0.15 Å on both sides. Coordinates are in Å from the O, the vacant site, the H or the middle of two H.", "film's_making": "The film is modelled by 8 cubic, periodic and stoichiometric cells of 174 atoms, with no surface and no hydrogen of their own. A learned potential cooled each from a melt, at 10 K/ps from 1,900 to 700 K, at no pressure. r²SCAN relaxed the cells to zero pressure, though a cube keeps a shear stress of about 1 GPa, and aged them: it put a vacancy (neutral, and +2) or a proton at each O, or a hydride beside each metal atom, relaxed, undid that and relaxed again, and kept any form that was over 0.04 eV lower with no O–O or metal–metal bond. A wider search can still find lower ones. A sputtered or ALD film isn't made so, and its structure may differ.", "known_errors": "At 34 sites r²SCAN's search was repeated with twice the effort and another seed. Of their 50 lowest barriers, 37 stayed within 0.05 eV. The rest moved by a median of 24%, and three several-fold, mostly as the defect began in another form. At the full cutoff and with opposite finite differences, 12 hops' r²SCAN prefactors moved by 0.08 of a decade (root mean square; 20%), but the harmonic approximation itself wasn't tested. Converged again in cells eight times as large, in r²SCAN at the lower cutoff, 61 barriers moved by 0.10 eV (root mean square; 12% of their mean), and most where the defect rearranges the film widely. Nine more had saddles whose filled level lay over r²SCAN's conduction edge or within 0.3 eV of it, and at least four of those ionised. Even with their electrons kept at the defect, the nine fell by 25% on average (17% in HSE06 at those structures), and two by over 75%. At the same structures, 31 r²SCAN barriers differed in VASP by 0.05 eV (root mean square; 6%). Against the RPA at the same structures, 36 barriers of defects with H were on average 12% lower in r²SCAN, and 7 to 8% in HSE06 and DD-PBE0, while HISS's scattered by 12%. For 24 of bare vacancies, the root mean square difference was 5% in HSE06 and DD-PBE0, 10% in r²SCAN and 14% in HISS.", "lab_check": "We found no measured barrier or rate that is known to be this defect's, so these values are unchecked. Models of films' anneals and transistors' drift that were built on like calculations have missed their tests against measurements.", "cell": {"atoms": "In24 Ga36 Zn12 O102", "side_Å": 13.03, "film's_density_g/cm³": 5.81}, "site": "cell 1, site 82 (In2GaZn), an O that was chosen at random, apart from its cell's others", "charges": [{"charge": "0", "start": {"vacant_O_site_in_the_perfect_film": {"its_metals_(and_how_many_O_each_has)": "Ga at 1.86 Å (4 O), Zn at 2.05 Å (4 O), In at 2.10 Å (6 O), In at 2.30 Å (6 O)", "Bader_charge_e": -1.3, "electron's_potential_energy_over_the_mean_at_O_eV": 0.0}, "hydrogen_is": "two H on metals", "hydrogen": [{"nearest_O_Å": 2.654, "its_metals": "Ga at 1.62 Å (2 O), In at 2.08 Å (5 O), Zn at 2.25 Å (3 O)", "other_H_Å": 2.618, "Bader_charge_e": -0.48}, {"nearest_O_Å": 2.404, "its_metals": "Ga at 1.58 Å (2 O), In at 2.17 Å (5 O)", "other_H_Å": 2.618, "Bader_charge_e": -0.43}]}, "search": "61 relaxations at neighbouring places, 21 NEBs and 28 saddles", "hops": [{"hop": "from two H on metals to one H on metal and a hydroxyl", "saddles_on_the_way": 1, "H_moves_Å": [0.17, 2.53], "film's_change": {"furthest_move": "Ga by 0.55 Å", "move_over_0.5_Å": "1 Ga"}, "saddle": {"its_unstable_mode_moves_most": "H", "hydrogen": [{"nearest_O_Å": 2.597, "its_metals": "Zn at 1.80 Å (3 O), In at 1.91 Å (5 O), Ga at 2.06 Å (2 O)", "other_H_Å": 2.199, "Bader_charge_e": -0.49}, {"nearest_O_Å": 1.397, "next_O_Å": 2.78, "between_those_O_Å": 2.82, "nearest_O's_metals": "Zn at 1.97 Å (3 O), In at 2.18 Å (5 O), In at 2.33 Å (6 O)", "its_metals": "Ga at 1.67 Å (2 O), In at 2.24 Å (5 O)", "other_H_Å": 2.199, "Bader_charge_e": 0.01}], "atoms_within_3.5_Å_of_the_moving_H_xyz": "H 0.00 0.00 0.00; O -0.07 -0.33 -1.35; Ga -0.53 0.06 1.59; H -1.84 -1.09 0.50; In 2.03 0.07 -0.95; Zn -0.90 -2.01 -0.74; O -0.70 2.41 -1.19; In -1.89 0.96 -2.02; O -1.26 1.64 2.12; O 2.39 1.83 0.22; O 2.41 -1.96 -0.84; O -0.74 -1.24 2.96; O 2.17 -1.47 1.98", "imaginary_wavenumber_cm⁻¹": 962}, "end": {"hydrogen_is": "one H on metal and a hydroxyl", "hydrogen": [{"nearest_O_Å": 2.708, "its_metals": "Zn at 1.73 Å (3 O), In at 2.01 Å (5 O), Ga at 2.08 Å (2 O)", "other_H_Å": 2.643, "Bader_charge_e": -0.49}, {"nearest_O_Å": 0.991, "next_O_Å": 1.75, "between_those_O_Å": 2.68, "nearest_O's_metals": "Zn at 2.06 Å (3 O), In at 2.25 Å (5 O), In at 2.45 Å (6 O)", "other_H_Å": 2.643, "Bader_charge_e": 0.57}], "trapped_electrons": {"of_the_highest_filled_level": "Ga with 2 O has 32% (and gains 1.02 e), In with 5 O has 8% (and gains 0.18 e)", "closest_of_those_metals": "Ga–In at 2.99 Å, against 3.61 in the perfect film"}}, "end_over_the_start_eV": {"r²SCAN": 0.32, "HSE06": 0.23, "DD-PBE0": 0.26, "HISS": 0.42, "HSE06, relaxed": 0.23}, "barrier_eV": {"r²SCAN": 1.1, "HSE06": 1.12, "DD-PBE0": 1.15, "HISS": 1.31, "HSE06, relaxed": 1.13}, "barrier's_range_across_methods": {"eV": 0.21, "percent_of_their_mean": 18}, "zero-point_change_eV": -0.08, "rates": {"100 °C": {"prefactor_THz": 63.0, "log10_of_the_rate_per_second": {"r²SCAN": -1.0, "HSE06": -1.3, "DD-PBE0": -1.8, "HISS": -3.9, "HSE06, relaxed": -1.4}, "range_in_decades": 2.9, "H's_rate_over_D's": 3.0}, "250 °C": {"prefactor_THz": 26.0, "log10_of_the_rate_per_second": {"r²SCAN": 2.9, "HSE06": 2.7, "DD-PBE0": 2.3, "HISS": 0.8, "HSE06, relaxed": 2.6}, "range_in_decades": 2.0, "H's_rate_over_D's": 2.1}, "400 °C": {"prefactor_THz": 18.0, "log10_of_the_rate_per_second": {"r²SCAN": 5.1, "HSE06": 4.9, "DD-PBE0": 4.6, "HISS": 3.5, "HSE06, relaxed": 4.8}, "range_in_decades": 1.6, "H's_rate_over_D's": 1.8}}}, {"hop": "H moves among the metals", "saddles_on_the_way": 1, "H_moves_Å": [0.17, 3.63], "film's_change": {"furthest_move": "Ga by 1.04 Å", "move_over_0.5_Å": "1 Ga and 1 O", "bonds_made": "1 In–O and 1 Ga–O"}, "saddle": {"its_unstable_mode_moves_most": "H", "hydrogen": [{"nearest_O_Å": 2.425, "its_metals": "Ga at 1.60 Å (3 O), Zn at 2.03 Å (3 O), In at 2.45 Å (5 O)", "other_H_Å": 2.969, "Bader_charge_e": -0.46}, {"nearest_O_Å": 2.25, "its_metals": "Ga at 1.65 Å (3 O), Ga at 1.81 Å (4 O)", "other_H_Å": 2.969, "Bader_charge_e": -0.47}], "atoms_within_3.5_Å_of_the_moving_H_xyz": "H 0.00 0.00 0.00; Ga -1.19 -0.16 -1.13; Ga 0.97 -1.49 0.31; O -0.96 1.67 -1.16; O -0.72 -2.15 -0.17; O 1.90 -0.15 1.36; Zn -0.66 2.41 0.59; O 2.21 -1.49 -1.09; H -1.20 -0.86 -2.58; Ga 0.85 0.38 2.82; O 0.14 1.94 2.30; O 1.63 2.62 -0.04; Ga 2.73 1.39 0.76; O -3.09 -0.54 -0.79; O -0.51 -0.86 3.29; O 1.27 -2.65 1.84", "imaginary_wavenumber_cm⁻¹": 115}, "end": {"hydrogen_is": "two H on metals", "hydrogen": [{"nearest_O_Å": 2.491, "its_metals": "Ga at 1.71 Å (3 O), Zn at 2.11 Å (3 O), In at 2.11 Å (5 O)", "other_H_Å": 3.32, "Bader_charge_e": -0.48}, {"nearest_O_Å": 2.435, "its_metals": "Ga at 1.63 Å (3 O)", "other_H_Å": 3.32, "Bader_charge_e": -0.47}]}, "end_over_the_start_eV": {"r²SCAN": 0.79, "HSE06": 0.83, "DD-PBE0": 0.86, "HISS": 1.04, "HSE06, relaxed": 0.84}, "barrier_eV": {"r²SCAN": 1.2, "HSE06": 1.25, "DD-PBE0": 1.28, "HISS": 1.41, "HSE06, relaxed": 1.25}, "barrier's_range_across_methods": {"eV": 0.21, "percent_of_their_mean": 17}, "zero-point_change_eV": -0.03, "rates": {"100 °C": {"prefactor_THz": 7.3, "log10_of_the_rate_per_second": {"r²SCAN": -3.3, "HSE06": -4.0, "DD-PBE0": -4.4, "HISS": -6.1, "HSE06, relaxed": -4.0}, "range_in_decades": 2.9, "H's_rate_over_D's": 1.1}, "250 °C": {"prefactor_THz": 6.5, "log10_of_the_rate_per_second": {"r²SCAN": 1.3, "HSE06": 0.8, "DD-PBE0": 0.5, "HISS": -0.7, "HSE06, relaxed": 0.8}, "range_in_decades": 2.0, "H's_rate_over_D's": 1.1}, "400 °C": {"prefactor_THz": 6.2, "log10_of_the_rate_per_second": {"r²SCAN": 3.8, "HSE06": 3.5, "DD-PBE0": 3.2, "HISS": 2.3, "HSE06, relaxed": 3.4}, "range_in_decades": 1.6, "H's_rate_over_D's": 1.1}}}, {"hop": "from two H on metals to H₂", "saddles_on_the_way": 1, "H_moves_Å": [2.78, 0.56], "film's_change": {"furthest_move": "Ga by 1.13 Å", "move_over_0.5_Å": "1 Ga and 1 O", "bonds_broken": "1 In–O", "bonds_made": "1 In–O and 1 Ga–O"}, "saddle": {"its_unstable_mode_moves_most": "H", "hydrogen": [{"nearest_O_Å": 2.437, "its_metals": "Ga at 1.66 Å (3 O), Zn at 2.20 Å (3 O)", "other_H_Å": 1.152, "Bader_charge_e": -0.19}, {"nearest_O_Å": 2.509, "its_metals": "In at 1.86 Å (5 O)", "other_H_Å": 1.152, "Bader_charge_e": -0.28}], "atoms_within_3.5_Å_of_the_moving_H_xyz": "H 0.00 0.00 0.00; H 1.12 0.26 0.04; Ga -1.07 0.35 1.22; Zn 0.06 -1.52 -1.59; O 0.38 0.14 -2.40; O -0.67 2.10 1.53; O -0.39 -0.84 2.55; In 2.29 0.62 -1.35; O 0.47 -2.98 -0.34; O 2.69 -1.02 1.52; In -1.40 1.42 -2.60; In -3.29 -0.43 -0.49; O -0.21 2.87 -1.75; Ga 1.40 -1.15 2.85; O -2.75 1.89 -0.64; O -2.94 0.01 1.75; O 2.76 -1.48 -1.44", "imaginary_wavenumber_cm⁻¹": 981}, "end": {"hydrogen_is": "H₂", "hydrogen": [{"nearest_O_Å": 2.127, "other_H_Å": 0.749, "Bader_charge_e": 0.02}, {"nearest_O_Å": 2.078, "other_H_Å": 0.749, "Bader_charge_e": -0.04}], "trapped_electrons": {"of_the_highest_filled_level": "Ga with 3 O has 21% (and gains 0.68 e), In with 3 O has 15% (and gains 0.49 e)", "closest_of_those_metals": "Ga–In at 2.62 Å, against 3.57 in the perfect film"}}, "end_over_the_start_eV": {"r²SCAN": 0.32, "HSE06": 0.27, "DD-PBE0": 0.32, "HISS": 0.51, "HSE06, relaxed": 0.29}, "barrier_eV": {"r²SCAN": 1.62, "HSE06": 1.76, "DD-PBE0": 1.83, "HISS": 2.09, "HSE06, relaxed": 1.76}, "barrier's_range_across_methods": {"eV": 0.47, "percent_of_their_mean": 26}, "zero-point_change_eV": -0.12, "rates": {"100 °C": {"prefactor_THz": 1200.0, "log10_of_the_rate_per_second": {"r²SCAN": -6.8, "HSE06": -8.6, "DD-PBE0": -9.7, "HISS": -13.1, "HSE06, relaxed": -8.7}, "range_in_decades": 6.3, "H's_rate_over_D's": 3.3}, "250 °C": {"prefactor_THz": 430.0, "log10_of_the_rate_per_second": {"r²SCAN": -1.0, "HSE06": -2.3, "DD-PBE0": -3.0, "HISS": -5.5, "HSE06, relaxed": -2.4}, "range_in_decades": 4.5, "H's_rate_over_D's": 2.2}, "400 °C": {"prefactor_THz": 280.0, "log10_of_the_rate_per_second": {"r²SCAN": 2.3, "HSE06": 1.3, "DD-PBE0": 0.7, "HISS": -1.2, "HSE06, relaxed": 1.2}, "range_in_decades": 3.5, "H's_rate_over_D's": 1.9}}}]}], "note_on_the_runs": "A run of rough relaxations has up to four, with the time of all and the steps of the longest.", "run_times": ["rough r²SCAN relaxations of a search, in our DFT code, 8 runs (175 atoms): 239 to 583 s each on 8 vCPUs (AMD EPYC).", "rough r²SCAN bands, with their saddles and descents, in our DFT code, 21 runs (175 atoms): 98 to 2,361 s each on 8 vCPUs (AMD EPYC, Intel Xeon).", "rough r²SCAN relaxations of a search, in our DFT code, 8 runs (175 atoms): 670 to 1,467 s each on 4 vCPUs (AMD EPYC, Intel Xeon).", "r²SCAN saddle search and single point, in our DFT code, 3 runs (175 atoms): 365 to 590 s each on 8 vCPUs (Intel Xeon).", "single points in HSE06, DD-PBE0, HISS, with the search for lower states, in our DFT code, 6 runs (175 atoms): 41 to 118 s each on one H100.", "HSE06 saddle search and single point, in our DFT code, 3 runs (175 atoms): 30 to 33 s each on one H100.", "r²SCAN relaxation and single point, in our DFT code, 3 runs (175 atoms): 302 to 581 s each on 8 vCPUs (Intel Xeon).", "HSE06 relaxation and single point, in our DFT code, 3 runs (175 atoms): 25 to 28 s each on one H100.", "the whole cell's rough r²SCAN force constants, by finite differences, in our DFT code, 4 runs (175 atoms): 190 to 205 s each on one H100."]}